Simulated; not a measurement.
{"title": "Electromigration barriers: the Cu antisite with a vacancy in Cu2Al3", "crystal": {"formula": "Cu2Al3", "structure": "D513", "space group": "P-3m1 (164)", "r²SCAN conventional cell's edges in Å, and its angles": [4.102, 4.102, 4.992, 90.0, 90.0, 120.0]}, "method": "Plane-wave PAW DFT in our DFT code, in a periodic cell of 135 sites, at the perfect crystal's lattice at 0 K, with no spin–orbit coupling or zero-point energy. The learned potential PET-MAD proposed the starting structures, and gives none of the values. Structures and vibrations are r²SCAN's, without spin, with 0.25 eV of Gaussian smearing and k-points about 0.26 Å⁻¹ apart. Energies are single points on an interpolated mesh that is three times as fine, extrapolated from 0.15 eV of smearing to none, each with a search for lower electronic and magnetic states at 0.29 Å⁻¹. PBEsol and RPBE take those structures, scaled to their own volumes of the crystal. The smooth cutoff's middle is 450 eV in r²SCAN and 360 eV in the others. Each energy is corrected to zero pressure, by r²SCAN's stress and bulk modulus. The vibrations of form 2, the saddle of hop 1, the saddle of hop 2 and the saddle of hop 4 were run separately, in 53 minutes on an H100, and aren't among its listed runs.", "lab_check": "This method missed its lab check. The main method differed from the measured values of 12 energies of vacancies' formation and migration by 12% on average; 5 elements' activation energies of self-diffusion by 3% on average; 5 elements' diffusion coefficients at high temperatures by a factor of 6.9 on average (all too low); 7 tracers' activation energies in compounds by 27% on average (5 too high); and 4 tracers' diffusion coefficients in compounds by a factor of 110 on average (all too low). Those are in Al, Co, Cu, Mo, MoSi2, Ni2Si, Ni3Al, NiAl, TiAl and W, and we found no firm value for Ru, Rh or Ir. Only the compounds' tracers were outside our limits. Compounds were taken as exactly stoichiometric, though a slight excess of one element can move their energies by more than these misses.", "our_tests": "In r²SCAN, in five or six crystals of high symmetry, cells of over twice the size moved 24 single defects' formation energies by 2% on average (0.13 eV at most), and 10 vacancies' barriers by 2% (0.08 eV). One of those cells' 9 searches for an interstitial missed its lowest form, by 0.2 eV. Denser k-points moved such energies by under 1% on average, and prefactors by up to threefold. A second search, on another potential, repeated 20 of 20 defects' barriers, and VASP's single points differed on 13 by under 1% on average (0.04 eV at most). A search can still miss a lower form or route. ", "about": "As this defect travels it carries 2 Al atoms the other way and 1 Cu atom with it. A migration barrier is the highest saddle of the lowest route found on which the defect advances without end, over the lowest form that has the same atoms, which needn't lie on that route. How much it carries depends on its number too, so the activation energy adds its formation energy, with atoms taken from or given to the bulk. That is an effective energy at 300 °C, with the chemical potentials that the bulk's single defects set at the exact composition. Rates are from classical harmonic transition-state theory, with the forms in equilibrium with each other, and are poor for barriers under about 0.15 eV. All methods use r²SCAN's vibrations of all the free atoms, in which any mode under 1.0 THz counts as that, but for a saddle's unstable one. Diffusion is that of a walk on the listed hops. A hop with no prefactor of its own takes that of r²SCAN's limiting one, and a form with no vibrations of its own takes the entropy of r²SCAN's lowest. The walk's count of parallel paths can be threefold off. The temperatures stand for a working chip, an accelerated test and the hottest step in making its wiring, at zero pressure. The current's force isn't calculated here. Lengths are in Å, volumes in Å³, charges in e and moments in μB. Directions have three indices. Bader charges are rough, and are left out where the program found their basins unstable. In r²SCAN the Cu antisite with a vacancy rests at 0 K as Cu vacancy and 2 × Cu on Al's site, which is 0.24 eV lower, and its barrier counts from there.", "search": {"about": "The potential tried hops of near atoms of either element into an empty site, and of two in a chain where one alone fell back. The defect had to stay within about 5 Å across, with at most three further misplaced atoms or empty sites. It sought no saddle over 7 eV. r²SCAN screened the likely hops by single points, and refined the lowest routes by climbing-image elastic bands.", "on the potential": {"forms": 338, "elastic bands": 707}, "in r²SCAN": {"single points": 58, "relaxations": 10, "elastic bands": 5}}, "effective formation energy of its lowest form, eV": {"r²SCAN": 0.5, "PBEsol": 0.24, "RPBE": 0.17, "spread": "0.33 eV, or 108% of their mean size"}, "binding energy of form 1 against its parts far apart (Cu vacancy and 2 × Cu on Al's site), in eV, positive if bound": {"r²SCAN": 0.25, "PBEsol": 0.37, "RPBE": 0.29}, "supercell": [[6.1526, -10.6565, 0.0], [-6.1526, -10.6565, 0.0], [0.0, 0.0, -14.975]], "perfect crystal, in r²SCAN": {"Al": {"mean Bader charge": 1.52, "mean Bader volume": 8.97}, "Cu": {"mean Bader charge": -2.29, "mean Bader volume": 22.9}}, "forms, with energies over each method's lowest": [{"form": 1, "energy, eV": {"r²SCAN": 0.0, "PBEsol": 0.0, "RPBE": 0.0}, "in r²SCAN": {"parts": [{"part": "Cu vacancy", "neighbours": {"Al": "1 at 2.03, 1 at 2.12, 2 at 2.18, 1 at 2.42, 1 at 2.57", "Cu": "2 at 2.58, 1 at 2.82, 2 at 2.85"}, "neighbours in the perfect cell": {"Al": "1 at 2.45, 3 at 2.50, 4 at 2.55", "Cu": "3 at 2.85"}, "neighbours' mean Bader charges": {"Al": 1.32, "Cu": -1.69}}, {"part": "Cu on Al's site", "site's multiplicity and symmetry": "2, 3m.", "neighbours": {"Cu": "1 at 2.49, 1 at 2.53, 1 at 2.58, 1 at 2.60", "Al": "1 at 2.58, 1 at 2.59, 2 at 2.64, 1 at 2.65, 1 at 2.82"}, "Bader charge": -0.73, "Bader volume": 17.2}, {"part": "Cu on Al's site", "site's multiplicity and symmetry": "2, 3m.", "neighbours": {"Cu": "1 at 2.49, 1 at 2.53, 1 at 2.58, 1 at 2.60", "Al": "1 at 2.58, 1 at 2.60, 2 at 2.64, 1 at 2.66, 1 at 2.82"}, "Bader charge": -0.73, "Bader volume": 17.2}], "the parts' distances from each other, from an antisite's lattice site": [2.55, 2.55, 4.1], "other atoms far off any site, with that distance": [["Al", 0.6]], "structure": {"elements, in order": "Al79Cu55", "positions": [[-0.0035, -14.1618, -9.8783], [1.9496, -12.9652, -6.8013], [0.0062, -14.1992, -5.008], [0.0038, -11.8292, -3.2504], [2.0501, -13.0243, -1.7606], [0.0005, -14.2046, 0.0096], [-0.0116, -11.8242, -13.2061], [2.0094, -13.0115, -11.7265], [-1.7323, -10.4733, -9.5067], [-0.1308, -9.5482, -7.076], [-2.0513, -10.6567, -4.9834], [-2.0393, -8.2903, -3.2506], [0.0032, -9.4706, -1.7661], [-2.046, -10.6537, 0.0052], [-2.0427, -8.3066, -13.2065], [-0.0209, -9.4847, -11.6028], [-4.0624, -7.1314, -9.8779], [2.0875, -15.3724, -8.2348], [-2.0502, -6.0379, -6.8018], [-4.0902, -7.1039, -5.0088], [2.0604, -15.3872, -3.2538], [-2.0509, -5.9207, -1.761], [-4.0979, -7.106, 0.0095], [2.0592, -15.3878, -13.2124], [-2.0606, -5.9624, -11.7266], [1.7953, -10.5896, -9.7084], [2.0563, -8.2852, -8.206], [4.1071, -9.4746, -6.7435], [2.0597, -10.6464, -5.0174], [2.045, -8.2916, -3.2552], [4.1032, -9.4694, -1.7476], [2.0419, -10.6518, 0.0095], [2.028, -8.3016, -13.1993], [4.082, -9.4634, -11.7175], [-0.0692, -7.3595, -9.708], [-0.0176, -4.7264, -8.2349], [2.0511, -5.9145, -6.7431], [0.0128, -7.1016, -5.018], [0.0008, -4.7376, -3.2521], [2.0542, -5.9204, -1.7474], [-0.0002, -7.1144, 0.0091], [-0.005, -4.7514, -13.199], [2.0493, -5.9419, -11.7171], [-2.0392, -3.5456, -10.024], [4.1014, -11.8606, -8.2351], [0.0092, -2.3626, -6.7413], [-2.0526, -3.5528, -5.048], [4.1008, -11.8391, -3.252], [-0.0023, -2.3694, -1.7403], [-2.0512, -3.5526, 0.0074], [4.0861, -11.8376, -13.1991], [-0.0061, -2.3712, -11.7005], [4.0969, -7.1071, -9.9698], [-2.0737, -15.3717, -8.2446], [0.0053, -16.5735, -6.7533], [4.1064, -7.1014, -5.0064], [-2.0474, -15.3868, -3.2459], [0.0023, -16.5755, -1.7512], [4.0987, -7.1061, 0.0156], [-2.0547, -15.3915, -13.2085], [0.0114, -16.5704, -11.7187], [2.0412, -3.5582, -9.995], [-4.1078, -11.8443, -8.2345], [-1.9426, -12.9515, -6.8079], [2.0501, -3.544, -5.0223], [-4.1016, -11.8404, -3.2493], [-2.0497, -13.0241, -1.7583], [2.045, -3.5552, 0.0143], [-4.0976, -11.8383, -13.1978], [-2.0423, -13.0154, -11.7323], [-0.0099, -0.005, -9.9947], [0.0072, -18.9756, -8.2451], [-3.9844, -9.4149, -6.8084], [0.0066, -0.0042, -5.0225], [0.0069, -18.9447, -3.2463], [-4.1006, -9.4717, -1.7586], [-0.0054, -0.0036, 0.0139], [-0.0009, -18.949, -13.2089], [-4.0898, -9.4697, -11.7326], [0.0053, -11.7995, -5.7366], [2.0933, -13.0213, -9.241], [0.0007, -11.8398, -0.7988], [2.059, -13.0208, -4.2265], [-0.0387, -11.8521, -10.7586], [2.0477, -13.0237, -14.1852], [-2.0132, -8.3047, -5.7365], [-2.0641, -8.2579, -8.2297], [-2.0498, -8.288, -0.7993], [0.0068, -9.4682, -4.288], [-2.0799, -8.3162, -10.7591], [-0.0022, -9.4737, -14.1493], [2.0576, -15.3891, -5.7957], [-2.0263, -5.8862, -9.2415], [2.0511, -15.3927, -0.792], [-2.0436, -5.9147, -4.2271], [2.0386, -15.3997, -10.756], [-2.0516, -5.9237, -14.1854], [2.0407, -8.2942, -5.7824], [4.0502, -9.5021, -9.2049], [2.0514, -8.2881, -0.792], [4.1118, -9.469, -4.1979], [2.0377, -8.2963, -10.7378], [4.0983, -9.4699, -14.1758], [-0.0088, -4.7432, -5.7971], [1.9996, -5.9494, -9.2045], [-0.0021, -4.7424, -0.7837], [2.0587, -5.913, -4.1977], [-0.0023, -4.8153, -10.7401], [2.0517, -5.9247, -14.1754], [4.0912, -11.8439, -5.7972], [0.0009, -2.3676, -9.1905], [4.0953, -11.8394, -0.7836], [-0.004, -2.3702, -4.1892], [4.0322, -11.8031, -10.7404], [-0.0045, -2.3707, -14.1583], [-2.046, -15.3732, -5.7938], [0.0071, -16.5733, -9.1941], [-2.0483, -15.392, -0.7829], [0.0064, -16.5731, -4.2055], [-2.0357, -15.391, -10.7665], [-0.0004, -16.5772, -14.1816], [-4.0793, -11.8274, -5.7971], [-2.0911, -12.9826, -9.2513], [-4.1013, -11.8404, -0.7825], [-2.0518, -13.0271, -4.2251], [-4.0551, -11.8137, -10.7342], [-2.0568, -13.0303, -14.1898], [0.0192, -18.95, -5.7944], [-4.0844, -9.5289, -9.2519], [0.0019, -18.9433, -0.7833], [-4.1044, -9.4717, -4.2254], [0.0087, -18.9326, -10.767], [-4.1094, -9.4749, -14.1901], [0.0213, -11.8695, -8.2299]]}}}, {"form": 2, "energy, eV": {"r²SCAN": 0.11, "PBEsol": 0.03, "RPBE": 0.0}, "in r²SCAN": {"parts": ["Cu vacancy", "Cu vacancy", {"part": "Cu on Al's site", "site's multiplicity and symmetry": "2, 3m."}, {"part": "Cu on Al's site", "site's multiplicity and symmetry": "2, 3m."}, {"part": "Cu interstitial", "neighbours": {"Al": "4 at 2.53, 2 at 2.56, 2 at 2.60", "Cu": "2 at 2.82, 2 at 2.95"}}], "the parts' distances from each other, from an antisite's lattice site": [4.14, 4.78, 2.55, 2.87, 2.55, 4.78, 2.87, 4.97, 4.74, 4.74], "its vibrations' entropy over form 1's, with thermal expansion, in k": 1.1, "its share of these defects at 300 °C": 0.24}}, {"form": 3, "energy, eV": {"r²SCAN": 0.19, "PBEsol": 0.21, "RPBE": 0.18}, "in r²SCAN": {"parts": ["Cu vacancy", {"part": "Cu on Al's site", "site's multiplicity and symmetry": "2, 3m."}, {"part": "Cu on Al's site", "site's multiplicity and symmetry": "2, 3m."}], "the parts' distances from each other, from an antisite's lattice site": [2.55, 4.78, 4.97]}}, {"form": 4, "energy, eV": {"r²SCAN": 0.21, "PBEsol": 0.27, "RPBE": 0.22}, "in r²SCAN": {"parts": ["Cu vacancy", {"part": "Cu on Al's site", "site's multiplicity and symmetry": "1, -3m."}, {"part": "Cu on Al's site", "site's multiplicity and symmetry": "2, 3m."}], "the parts' distances from each other, from an antisite's lattice site": [4.82, 2.55, 4.02]}}, {"form": 5, "energy, eV": {"r²SCAN": 0.24, "PBEsol": 0.51, "RPBE": 0.29}, "in r²SCAN": {"parts": [{"part": "Al vacancy", "site's multiplicity and symmetry": "1, -3m."}, {"part": "Cu on Al's site", "site's multiplicity and symmetry": "1, -3m."}], "the parts' distances from each other, from an antisite's lattice site": [4.99]}}, {"form": 6, "energy, eV": {"r²SCAN": 0.38, "PBEsol": 0.64, "RPBE": 0.4}, "in r²SCAN": {"parts": [{"part": "Al vacancy", "site's multiplicity and symmetry": "1, -3m."}, {"part": "Cu on Al's site", "site's multiplicity and symmetry": "1, -3m."}], "the parts' distances from each other, from an antisite's lattice site": [4.1]}}, {"form": 7, "energy, eV": {"r²SCAN": 0.56, "PBEsol": 0.76, "RPBE": 0.62}, "in r²SCAN": {"parts": [{"part": "Al vacancy", "site's multiplicity and symmetry": "2, 3m."}, {"part": "Cu on Al's site", "site's multiplicity and symmetry": "1, -3m."}], "the parts' distances from each other, from an antisite's lattice site": [5.05]}}, {"form": 8, "energy, eV": {"r²SCAN": 0.58, "PBEsol": 0.77, "RPBE": 0.63}, "in r²SCAN": {"parts": [{"part": "Al vacancy", "site's multiplicity and symmetry": "2, 3m."}, {"part": "Cu on Al's site", "site's multiplicity and symmetry": "1, -3m."}], "the parts' distances from each other, from an antisite's lattice site": [4.02]}}, {"form": 9, "energy, eV": {"r²SCAN": 0.63, "PBEsol": 0.72, "RPBE": 0.59}, "in r²SCAN": {"parts": ["Cu vacancy", {"part": "Cu on Al's site", "site's multiplicity and symmetry": "1, -3m."}, {"part": "Cu on Al's site", "site's multiplicity and symmetry": "1, -3m."}], "the parts' distances from each other, from an antisite's lattice site": [2.5, 2.5, 4.1]}}, {"form": 10, "energy, eV": {"r²SCAN": 0.89, "PBEsol": 1.18, "RPBE": 0.77}, "in r²SCAN": {"parts": [{"part": "Al vacancy", "site's multiplicity and symmetry": "1, -3m."}, {"part": "Al vacancy", "site's multiplicity and symmetry": "1, -3m."}, {"part": "Cu interstitial", "neighbours": {"Al": "6 at 2.53", "Cu": "6 at 2.86"}}], "the parts' distances from each other": [4.99, 2.5, 2.49]}}], "hops, with energies likewise": [{"hop": 1, "from form": 5, "to form": 10, "moves": ["Cu goes 2.5 Å along about ⟨001⟩, from Al's site to off the sites"], "saddle, eV": {"r²SCAN": 0.97, "PBEsol": 1.23, "RPBE": 0.86}, "r²SCAN Vineyard prefactor from form 1, THz": 0.15}, {"hop": 2, "from form": 6, "to form": 9, "moves": ["Cu goes 2.35 Å along about ⟨-221⟩, from Cu's site to Al's site"], "saddle, eV": {"r²SCAN": 1.04, "PBEsol": 1.16, "RPBE": 0.88}, "r²SCAN Vineyard prefactor from form 1, THz": 0.94}, {"hop": 3, "from form": 7, "to form": 8, "moves": ["Al goes 2.39 Å along about ⟨121⟩, from Al's site to Al's site"], "saddle, eV": {"r²SCAN": 1.09, "PBEsol": 1.16, "RPBE": 1.02}, "r²SCAN Vineyard prefactor from form 1, THz": 1.5}, {"hop": 4, "from form": 8, "to form": 5, "moves": ["Al goes 2.81 Å along about ⟨21-1⟩, from Al's site to Al's site"], "saddle, eV": {"r²SCAN": 1.08, "PBEsol": 1.21, "RPBE": 0.96}, "r²SCAN Vineyard prefactor from form 1, THz": 0.57}, {"hop": 5, "from form": 6, "to form": 7, "moves": ["Al goes 2.8 Å along about ⟨21-1⟩, from Al's site to Al's site"], "saddle, eV": {"r²SCAN": 1.13, "PBEsol": 1.24, "RPBE": 1.0}, "r²SCAN Vineyard prefactor from form 1, THz": 0.76}], "directions": {"in the basal plane": {"the hops in one period of r²SCAN's route, each in some orientation and sense": [5, 5, 5, 5, 5, 5, 2, 2], "limiting hop": {"r²SCAN": 5, "PBEsol": 5, "RPBE": 5}, "migration barrier, eV": {"r²SCAN": 1.13, "PBEsol": 1.24, "RPBE": 1.0, "spread": "0.25 eV, or 22% of their mean size"}, "form 1 isn't on this route, whose barrier from its own lowest form is, in eV": {"r²SCAN": 0.76, "PBEsol": 0.61, "RPBE": 0.6}, "each method's limiting saddle over the plain Cu antisite with a vacancy, eV": {"r²SCAN": 0.89, "PBEsol": 0.73, "RPBE": 0.7}, "activation energy, with its formation, eV": {"r²SCAN": 1.63, "PBEsol": 1.48, "RPBE": 1.17, "spread": "0.46 eV, or 32% of their mean size"}, "r²SCAN migration volume": 7.9, "rates": {"r²SCAN unstable mode, i THz": 2.6, "r²SCAN Vineyard prefactor from form 1, in the fixed cell, THz": 0.76, "prefactor with thermal expansion, as used, THz": 15.0, "prefactor in a method with another limiting hop or lowest form, from r²SCAN's vibrations of those, with thermal expansion, as used, THz": {"RPBE": 5.1}, "log10 of the passages over one such saddle each way, per second, over the number of defects in the lowest form": {"100 °C": {"r²SCAN": -2.1, "PBEsol": -3.6, "RPBE": -0.7, "spread": 2.9}, "300 °C": {"r²SCAN": 3.2, "PBEsol": 2.2, "RPBE": 4.0, "spread": 1.8}, "400 °C": {"r²SCAN": 4.7, "PBEsol": 3.9, "RPBE": 5.3, "spread": 1.4}}}, "log10 of the defect's own diffusion coefficient at 300 °C, in cm²/s": {"r²SCAN": -12.6, "PBEsol": -13.9, "RPBE": -11.9}, "limiting saddle, in r²SCAN": {"moving atoms": [{"element": "Al", "off the straight line": 0.68, "neighbours": {"Cu": "2 at 2.35, 1 at 2.61, 1 at 2.91", "Al": "1 at 2.71, 1 at 2.73, 2 at 2.94"}, "Bader charge": 1.35, "Bader volume": 11.1}], "structure": {"elements, in order": "Al79Cu55", "positions": [[-0.0152, -11.8593, -8.2641], [2.0382, -13.0165, -6.7498], [-0.0001, -14.203, -4.9953], [-0.006, -11.8329, -3.2375], [2.0411, -13.0123, -1.7431], [0.018, -14.2106, 0.0103], [0.0697, -11.8745, -13.192], [2.0583, -13.0572, -11.7012], [-2.0267, -8.3199, -8.25], [-0.0136, -9.4993, -6.8035], [-2.0517, -10.6549, -4.9908], [-2.046, -8.2968, -3.2417], [0.0066, -9.4691, -1.7141], [-2.0679, -10.6664, 0.0351], [-2.0473, -8.2213, -13.1941], [-1.2819, -10.2273, -11.5157], [-4.1356, -7.0911, -9.9389], [1.9917, -15.3623, -8.2591], [-2.073, -5.9257, -6.7605], [-4.1002, -7.1071, -4.9917], [2.0593, -15.3863, -3.2407], [-2.0467, -5.9348, -1.7506], [-4.0955, -7.0878, 0.008], [2.0508, -15.3984, -13.2131], [-2.0375, -5.8785, -11.7183], [2.0181, -10.6526, -10.0595], [2.0105, -8.3064, -8.2661], [4.0945, -9.4701, -6.7537], [2.0507, -10.6509, -4.9948], [2.0449, -8.2888, -3.2491], [4.1001, -9.4625, -1.7404], [2.0067, -10.6334, 0.0599], [1.9222, -8.3649, -13.1595], [4.0711, -9.4557, -11.7238], [-0.0033, -7.125, -10.0512], [-0.0047, -4.7511, -8.2441], [2.073, -5.9112, -6.7671], [0.0018, -7.1064, -5.0203], [0.0008, -4.7425, -3.2458], [2.0601, -5.9272, -1.7517], [-0.004, -7.1579, 0.0574], [0.0175, -4.7044, -13.2105], [2.0465, -5.9543, -11.7288], [-2.0526, -3.5464, -9.97], [4.0792, -11.8412, -8.2412], [0.0111, -2.3613, -6.7521], [-2.0523, -3.5531, -5.0028], [4.0985, -11.8376, -3.2342], [-0.0052, -2.3707, -1.7353], [-2.0211, -3.5379, -0.0076], [4.1238, -11.8468, -13.1997], [0.0855, -2.3154, -11.7026], [4.0986, -7.104, -9.9332], [-2.0004, -15.3396, -8.2659], [-0.0066, -16.5872, -6.7368], [4.0992, -7.1048, -4.9957], [-2.0495, -15.3897, -3.2399], [0.0046, -16.5717, -1.7344], [4.0912, -7.1084, 0.0441], [-2.0682, -15.409, -13.2086], [-0.0056, -16.5169, -11.6808], [2.0803, -3.4892, -9.9834], [-4.0683, -11.8268, -8.2667], [-2.05, -13.0048, -6.7668], [2.0477, -3.5494, -5.0024], [-4.1033, -11.8425, -3.2364], [-2.0543, -13.0256, -1.7471], [2.0535, -3.563, 0.0033], [-4.0266, -11.8181, -13.1928], [-1.9598, -13.0772, -11.6951], [0.0607, -0.0074, -9.9822], [0.0068, -18.9641, -8.2349], [-4.0861, -9.475, -6.7647], [-0.0008, -0.0048, -4.9942], [0.002, -18.9424, -3.2307], [-4.1064, -9.4771, -1.7446], [-0.0067, 0.0096, 0.0247], [-0.016, -18.9261, -13.1977], [-4.1011, -9.4264, -11.7184], [0.0024, -11.8361, -5.7806], [2.0509, -13.0233, -9.1976], [-0.016, -11.8414, -0.7827], [2.0489, -13.0195, -4.1961], [0.0549, -11.9662, -10.6898], [2.0924, -13.0332, -14.1835], [-2.0476, -8.2865, -5.7865], [-0.0431, -9.499, -9.3398], [-2.061, -8.3012, -0.7851], [0.0006, -9.4706, -4.2045], [-2.1211, -8.1874, -10.6949], [-0.0843, -9.5225, -14.0737], [2.0466, -15.394, -5.7852], [-2.06, -5.9104, -9.1924], [2.0696, -15.3822, -0.7903], [-2.0497, -5.9251, -4.2059], [2.0662, -15.3907, -10.7634], [-2.0349, -5.8874, -14.1889], [2.0434, -8.2887, -5.8123], [4.1063, -9.4925, -9.2], [2.0678, -8.2769, -0.7913], [4.1063, -9.4705, -4.1989], [2.0742, -8.2762, -10.7243], [4.0815, -9.4723, -14.176], [-0.0011, -4.7376, -5.7943], [2.0479, -5.8936, -9.2048], [0.0059, -4.7656, -0.7829], [2.0525, -5.9184, -4.2112], [0.0312, -4.7022, -10.7644], [2.0335, -5.9413, -14.1874], [4.1023, -11.8402, -5.7833], [-0.0173, -2.3774, -9.1793], [4.0844, -11.8227, -0.771], [-0.0032, -2.3691, -4.1935], [4.1376, -11.8263, -10.7603], [0.036, -2.3447, -14.1626], [-2.0498, -15.3847, -5.7881], [-0.0153, -16.6118, -9.1682], [-2.0439, -15.3924, -0.7804], [0.0028, -16.5736, -4.1939], [-2.081, -15.422, -10.7641], [-0.0052, -16.5777, -14.1584], [-4.1057, -11.8384, -5.7843], [-2.0369, -12.9752, -9.2249], [-4.1118, -11.8458, -0.7743], [-2.0537, -13.0249, -4.2044], [-3.9239, -11.7427, -10.7578], [-2.0324, -13.0585, -14.1864], [0.0031, -18.9543, -5.7744], [-4.0588, -9.478, -9.2208], [0.0025, -18.9381, -0.7708], [-4.1064, -9.4744, -4.2021], [-0.0254, -18.9364, -10.7614], [-4.1225, -9.4412, -14.1856], [-0.0164, -14.2742, -9.9304]]}}}, "along c": {"the hops in one period of r²SCAN's route, each in some orientation and sense": [5, 3, 4, 1, 1, 4, 3, 5], "limiting hop": {"r²SCAN": 5, "PBEsol": 5, "RPBE": 3}, "migration barrier, eV": {"r²SCAN": 1.13, "PBEsol": 1.24, "RPBE": 1.02, "spread": "0.23 eV, or 20% of their mean size"}, "form 1 isn't on this route, whose barrier from its own lowest form is, in eV": {"r²SCAN": 0.89, "PBEsol": 0.73, "RPBE": 0.72}, "activation energy, with its formation, eV": {"r²SCAN": 1.63, "PBEsol": 1.48, "RPBE": 1.19, "spread": "0.44 eV, or 31% of their mean size"}, "r²SCAN migration volume": 7.9, "rates": {"r²SCAN unstable mode, i THz": 2.6, "r²SCAN Vineyard prefactor from form 1, in the fixed cell, THz": 0.76, "prefactor with thermal expansion, as used, THz": 15.0, "prefactor in a method with another limiting hop or lowest form, from r²SCAN's vibrations of those, with thermal expansion, as used, THz": {"RPBE": 17.0}, "log10 of the passages over one such saddle each way, per second, over the number of defects in the lowest form": {"100 °C": {"r²SCAN": -2.1, "PBEsol": -3.6, "RPBE": -0.5, "spread": 3.1}, "300 °C": {"r²SCAN": 3.2, "PBEsol": 2.2, "RPBE": 4.3, "spread": 2.1}, "400 °C": {"r²SCAN": 4.7, "PBEsol": 3.9, "RPBE": 5.6, "spread": 1.7}}}, "log10 of the defect's own diffusion coefficient at 300 °C, in cm²/s": {"r²SCAN": -12.4, "PBEsol": -14.5, "RPBE": -11.8}, "doubts": ["Some of these results are doubtful; see the notes after them."], "limiting saddle, in r²SCAN": {"moving atoms": [{"element": "Al", "off the straight line": 0.68, "neighbours": {"Cu": "2 at 2.35, 1 at 2.61, 1 at 2.91", "Al": "1 at 2.71, 1 at 2.73, 2 at 2.94"}, "Bader charge": 1.35, "Bader volume": 11.1}], "structure": {"elements, in order": "Al79Cu55", "positions": [[-0.0152, -11.8593, -8.2641], [2.0382, -13.0165, -6.7498], [-0.0001, -14.203, -4.9953], [-0.006, -11.8329, -3.2375], [2.0411, -13.0123, -1.7431], [0.018, -14.2106, 0.0103], [0.0697, -11.8745, -13.192], [2.0583, -13.0572, -11.7012], [-2.0267, -8.3199, -8.25], [-0.0136, -9.4993, -6.8035], [-2.0517, -10.6549, -4.9908], [-2.046, -8.2968, -3.2417], [0.0066, -9.4691, -1.7141], [-2.0679, -10.6664, 0.0351], [-2.0473, -8.2213, -13.1941], [-1.2819, -10.2273, -11.5157], [-4.1356, -7.0911, -9.9389], [1.9917, -15.3623, -8.2591], [-2.073, -5.9257, -6.7605], [-4.1002, -7.1071, -4.9917], [2.0593, -15.3863, -3.2407], [-2.0467, -5.9348, -1.7506], [-4.0955, -7.0878, 0.008], [2.0508, -15.3984, -13.2131], [-2.0375, -5.8785, -11.7183], [2.0181, -10.6526, -10.0595], [2.0105, -8.3064, -8.2661], [4.0945, -9.4701, -6.7537], [2.0507, -10.6509, -4.9948], [2.0449, -8.2888, -3.2491], [4.1001, -9.4625, -1.7404], [2.0067, -10.6334, 0.0599], [1.9222, -8.3649, -13.1595], [4.0711, -9.4557, -11.7238], [-0.0033, -7.125, -10.0512], [-0.0047, -4.7511, -8.2441], [2.073, -5.9112, -6.7671], [0.0018, -7.1064, -5.0203], [0.0008, -4.7425, -3.2458], [2.0601, -5.9272, -1.7517], [-0.004, -7.1579, 0.0574], [0.0175, -4.7044, -13.2105], [2.0465, -5.9543, -11.7288], [-2.0526, -3.5464, -9.97], [4.0792, -11.8412, -8.2412], [0.0111, -2.3613, -6.7521], [-2.0523, -3.5531, -5.0028], [4.0985, -11.8376, -3.2342], [-0.0052, -2.3707, -1.7353], [-2.0211, -3.5379, -0.0076], [4.1238, -11.8468, -13.1997], [0.0855, -2.3154, -11.7026], [4.0986, -7.104, -9.9332], [-2.0004, -15.3396, -8.2659], [-0.0066, -16.5872, -6.7368], [4.0992, -7.1048, -4.9957], [-2.0495, -15.3897, -3.2399], [0.0046, -16.5717, -1.7344], [4.0912, -7.1084, 0.0441], [-2.0682, -15.409, -13.2086], [-0.0056, -16.5169, -11.6808], [2.0803, -3.4892, -9.9834], [-4.0683, -11.8268, -8.2667], [-2.05, -13.0048, -6.7668], [2.0477, -3.5494, -5.0024], [-4.1033, -11.8425, -3.2364], [-2.0543, -13.0256, -1.7471], [2.0535, -3.563, 0.0033], [-4.0266, -11.8181, -13.1928], [-1.9598, -13.0772, -11.6951], [0.0607, -0.0074, -9.9822], [0.0068, -18.9641, -8.2349], [-4.0861, -9.475, -6.7647], [-0.0008, -0.0048, -4.9942], [0.002, -18.9424, -3.2307], [-4.1064, -9.4771, -1.7446], [-0.0067, 0.0096, 0.0247], [-0.016, -18.9261, -13.1977], [-4.1011, -9.4264, -11.7184], [0.0024, -11.8361, -5.7806], [2.0509, -13.0233, -9.1976], [-0.016, -11.8414, -0.7827], [2.0489, -13.0195, -4.1961], [0.0549, -11.9662, -10.6898], [2.0924, -13.0332, -14.1835], [-2.0476, -8.2865, -5.7865], [-0.0431, -9.499, -9.3398], [-2.061, -8.3012, -0.7851], [0.0006, -9.4706, -4.2045], [-2.1211, -8.1874, -10.6949], [-0.0843, -9.5225, -14.0737], [2.0466, -15.394, -5.7852], [-2.06, -5.9104, -9.1924], [2.0696, -15.3822, -0.7903], [-2.0497, -5.9251, -4.2059], [2.0662, -15.3907, -10.7634], [-2.0349, -5.8874, -14.1889], [2.0434, -8.2887, -5.8123], [4.1063, -9.4925, -9.2], [2.0678, -8.2769, -0.7913], [4.1063, -9.4705, -4.1989], [2.0742, -8.2762, -10.7243], [4.0815, -9.4723, -14.176], [-0.0011, -4.7376, -5.7943], [2.0479, -5.8936, -9.2048], [0.0059, -4.7656, -0.7829], [2.0525, -5.9184, -4.2112], [0.0312, -4.7022, -10.7644], [2.0335, -5.9413, -14.1874], [4.1023, -11.8402, -5.7833], [-0.0173, -2.3774, -9.1793], [4.0844, -11.8227, -0.771], [-0.0032, -2.3691, -4.1935], [4.1376, -11.8263, -10.7603], [0.036, -2.3447, -14.1626], [-2.0498, -15.3847, -5.7881], [-0.0153, -16.6118, -9.1682], [-2.0439, -15.3924, -0.7804], [0.0028, -16.5736, -4.1939], [-2.081, -15.422, -10.7641], [-0.0052, -16.5777, -14.1584], [-4.1057, -11.8384, -5.7843], [-2.0369, -12.9752, -9.2249], [-4.1118, -11.8458, -0.7743], [-2.0537, -13.0249, -4.2044], [-3.9239, -11.7427, -10.7578], [-2.0324, -13.0585, -14.1864], [0.0031, -18.9543, -5.7744], [-4.0588, -9.478, -9.2208], [0.0025, -18.9381, -0.7708], [-4.1064, -9.4744, -4.2021], [-0.0254, -18.9364, -10.7614], [-4.1225, -9.4412, -14.1856], [-0.0164, -14.2742, -9.9304]]}}, "notes_on_the_results": {"doubts": ["Hop 1's Vineyard prefactor from form 2 is 0.031 THz, about a hundredfold or more from our hops' median. With thermal expansion, as used, that hop's prefactor from that form is 0.9 THz. We haven't tested whether the harmonic approximation holds there, so the rates or diffusion that rest on it, in PBEsol, may be far off."]}}}, "for reference, copper's vacancy, calculated alike": {"migration barrier, eV": {"r²SCAN": 0.81, "PBEsol": 0.82, "RPBE": 0.69}, "activation energy, with its formation, eV": {"r²SCAN": 1.96, "PBEsol": 2.07, "RPBE": 1.68}}, "doubts": ["Some of these results are doubtful; see the notes after them."], "notes_on_the_results": {"doubts": ["The potential's search left paths untried or unsettled that might be lower."]}, "run_times": ["r²SCAN relaxation of the crystal, and its stresses in each functional, in our DFT code (5 atoms): 95 s on 16 vCPUs (AMD EPYC).", "r²SCAN relaxation in our DFT code (135 atoms): 7 s on one H200.", "r²SCAN single point, with a search for lower electronic states, in our DFT code (135 atoms): 26 s on one H200.", "PBEsol single point, with a search for lower electronic states, in our DFT code (135 atoms): 17 s on one H200.", "RPBE single point, with a search for lower electronic states, in our DFT code (135 atoms): 14 s on one H200.", "r²SCAN vibrations in our DFT code, 2 runs (135 atoms): 13 to 18 s each on one H200.", "search for forms and paths on a learned potential (134 atoms): 6,652 s on 16 vCPUs (AMD EPYC).", "r²SCAN single points on proposed structures in our DFT code, 10 runs (134 atoms): 210 to 933 s each on 16 vCPUs (AMD EPYC, Intel Xeon).", "r²SCAN relaxation in our DFT code, 10 runs (134 atoms): 48 to 290 s each on 16 vCPUs (AMD EPYC, Intel Xeon).", "r²SCAN climbing-image elastic band in our DFT code, 5 runs (134 atoms): 431 to 933 s each on 16 vCPUs (AMD EPYC, Intel Xeon, Intel Xeon 6975P-C).", "r²SCAN single point, with a search for lower electronic states, in our DFT code, 15 runs (134 atoms): 397 to 1,404 s each on 16 vCPUs (AMD EPYC, AMD EPYC 9755, AMD EPYC 9R45, Intel Xeon, Intel Xeon 6975P-C, Intel Xeon Platinum 8488C).", "PBEsol single point, with a search for lower electronic states, in our DFT code, 15 runs (134 atoms): 226 to 868 s each on 16 vCPUs (AMD EPYC, AMD EPYC 9755, Intel Xeon, Intel Xeon 6975P-C, Intel Xeon Platinum 8124M).", "RPBE single point, with a search for lower electronic states, in our DFT code, 15 runs (134 atoms): 161 to 540 s each on 16 vCPUs (AMD EPYC, AMD EPYC 9R45, Intel Xeon, Intel Xeon 6975P-C, Intel Xeon Platinum 8488C).", "r²SCAN vibrations, for some of the atoms, in our DFT code, 21 runs (134 atoms): 4,104 to 15,738 s each on 16 vCPUs (AMD EPYC, AMD EPYC 9755, Intel Xeon, Intel Xeon 6975P-C, Intel Xeon Platinum 8259CL).", "r²SCAN vibrations, for some of the atoms, in our DFT code, 3 runs (134 atoms): 133 to 149 s each on one H100."]}